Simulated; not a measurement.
{"film": "amorphous In–Ga–Mg oxide (In:Ga:Mg = 1:1:1)", "defect": "one H in an oxygen vacancy", "series": "Single H atoms in oxygen vacancies in amorphous In–Ga–Mg oxide (In:Ga:Mg = 1:1:1), from site to site", "method": "Plane-wave PAW DFT in our DFT code, at the one k-point (¼, ¼, ¼) and at the film's own fixed lattice. r²SCAN found the structures, with the middle of a smooth cutoff at 330 eV in the searches and then at 540 eV. HSE06, DD-PBE0 and HISS are single points at those structures, at 510 eV. DD-PBE0 has 1/ε∞ = 0.3 of exact exchange, by the film's calculated ε∞, and HISS is a double range-separated hybrid. An even number of electrons was relaxed without spin, and then tested for a lower magnetic state in r²SCAN, but in the hybrids only at saddles with a narrow gap. \"HSE06, relaxed\" is no single point, but has each structure converged again in HSE06. At each charge DFT relaxed starting structures about the site, and for a full shell that stayed there a learned potential proposed more. The lowest form at the site was taken, which needn't be the lowest in the cell. Where hops were searched, it then settled, step by step, into any lower minimum that it reaches with its electrons kept, either over less than 0.2 eV or, if that minimum is no hop away, by a way no higher than its lowest hop. Values are for the settled form unless they say otherwise. Only forms with the H on metal were searched, and a hydroxyl beside trapped electrons may lie lower, as one did by 1.1 eV in r²SCAN in a cell of amorphous SnO₂. Further electrons count as the defect's if a metal within 4.2 Å of the H has a good share of them, so their trap may be a new bond beside it. Some starts at −1 moved metals, an O or the H by 1 to 3 Å to make room for one, and how fast such a form arises is unknown. The learned potential followed up only the first round of those starts, and only where that gave a new or lower form. A hop moves an O or H by over 1.5 Å to another site, or changes what an H is bonded to. It keeps any trapped electrons at every minimum and saddle on its way, and in r²SCAN has a barrier back of at least 0.15 eV. Its barrier is r²SCAN's highest saddle over the start, with no zero-point energy or correction for images. Where it has several, those within 0.1 eV of that one were tested too, and some lower ones, as where its prefactor is large. Its rate adds the waiting time over any of them that lengthens the wait by a quarter or more in some method. An untested one may still be the slowest. A rate is along that one way, and counts no time in any minimum but the start. A hop's end may fall further. A single hop may be undone, so these aren't the activation energies of diffusion. Climbing-image nudged elastic bands (NEBs) ran towards the likeliest neighbouring minima. A saddle was sought at each hump, and any that converged was relaxed down both sides, until saddles, or NEBs with no hump, joined the two ends, or a few rounds had run. The lowest hops found are given, with each sort of end in turn. Rates are from harmonic transition-state theory with quantum modes and no thermal expansion, times Skodje and Truhlar's tunnelling factor for a parabolic barrier. A prefactor is one saddle's rate divided by exp(−barrier/kT), so it includes the zero-point energy, which the barrier leaves out. Every method's rate has r²SCAN's prefactor, in which any other mode within 15 cm⁻¹ of zero counts as 15. The modes are the whole cell's, at the lower cutoff. Structures and charges are r²SCAN's. A metal counts as bonded to O and to H within 2.65 and 2.45 Å for In, 2.35 and 2.2 Å for Ga and 2.65 and 2.45 Å for Mg. A bond to O is broken or made if it passes that by 0.15 Å on both sides. Coordinates are in Å from the O, the vacant site, the H or the middle of two H.", "film's_making": "The film is modelled by 6 cubic and periodic cells of 154 atoms, with no surface and no hydrogen of their own. They're fully oxidised (In at +3, Ga at +3, Mg at +2), so no cation dopes them, and they have no carriers. A learned potential cooled each from a melt, at 30 K/ps from 1,900 to 700 K, at no pressure. Its cations began mixed at random, and cells so small can't show whether they would separate. r²SCAN relaxed the cells to zero pressure, though a cube keeps a shear stress, mostly of 1 to 2 GPa, and aged them: it put a vacancy (neutral, and +2) or a proton at each O, or a hydride beside each metal atom, relaxed, undid that and relaxed again, and kept forms that were over 0.04 eV lower with no O–O or metal–metal bond. A wider search can still find lower ones. A sputtered or ALD film isn't made so, and its structure may differ.", "known_errors": "A random sample of defects was repeated, across some tens of amorphous oxides of In or Sn with various other cations. At the same structures, 55 r²SCAN barriers differed in VASP by 0.04 eV (root mean square; 5% of their mean). Against the RPA at the same structures, 227 barriers differed by 14% of their mean in r²SCAN, 8% in HSE06, 7% in DD-PBE0 and 18% in HISS (root mean squares). On average r²SCAN's were 7% lower, and HISS's 7% higher. The following tests are of the same methods in amorphous In–Ga–Zn oxides, and not in this film. At 34 sites r²SCAN's search was repeated with twice the effort and another seed. Of their 50 lowest barriers, 37 stayed within 0.05 eV. The rest moved by a median of 24%, and three several-fold, mostly as the defect began in another form. At the full cutoff and with opposite finite differences, 12 hops' r²SCAN prefactors moved by 0.08 of a decade (root mean square; 20%), but the harmonic approximation itself wasn't tested. Converged again in cells eight times as large, in r²SCAN at the lower cutoff, 61 barriers moved by 0.10 eV (root mean square; 12% of their mean), and most where the defect rearranges the film widely. Nine more had saddles whose filled level lay over r²SCAN's conduction edge or within 0.3 eV of it, and at least four of those ionised. Even with their electrons kept at the defect, the nine fell by 25% on average (17% in HSE06 at those structures), and two by over 75%.", "lab_check": "Nothing that this method gives for defects in this film has been checked against measurements. Against six measured amorphous oxides with Sn or Mg, HSE06's gaps were on average 31% too narrow, and HISS's and DD-PBE0's 12 and 15% off (root mean squares). What follows is of the same method in oxides of In, Ga and Zn alone. We found no measured barrier or rate that is known to be this defect's, so these values are unchecked. Models of films' anneals and transistors' drift that were built on like calculations have missed their tests against measurements.", "cell": {"atoms": "In22 Ga22 Mg22 O88", "side_Å": 12.42, "film's_density_g/cm³": 5.2}, "site": "cell 6, site 144 (InGa2Mg), an O that was chosen at random, apart from its cell's others", "charges": [{"charge": "+1", "start": {"vacant_O_site_in_the_perfect_film": {"its_metals_(and_how_many_O_each_has)": "Ga at 1.87 Å (5 O), Ga at 1.88 Å (4 O), Mg at 1.99 Å (4 O), In at 2.58 Å (6 O)", "Bader_charge_e": -1.4, "electron's_potential_energy_over_the_mean_at_O_eV": -0.68}, "hydrogen_is": "H on metal", "hydrogen": [{"nearest_O_Å": 2.545, "its_metals": "Ga at 1.57 Å (4 O), Mg at 1.90 Å (4 O)", "Bader_charge_e": -0.51}]}, "search": "61 relaxations at neighbouring places, 50 NEBs and 56 saddles", "hops": [{"hop": "from H on metal to a hydroxyl", "saddles_on_the_way": 1, "H_moves_Å": [2.32], "film's_change": {"furthest_move": "Ga by 0.70 Å", "move_over_0.5_Å": "1 Ga", "bonds_broken": "2 Ga–O and 1 Mg–O"}, "saddle": {"its_unstable_mode_moves_most": "H", "hydrogen": [{"nearest_O_Å": 1.233, "next_O_Å": 2.5, "between_those_O_Å": 3.18, "nearest_O's_metals": "Ga at 1.86 Å (4 O), Mg at 2.12 Å (5 O), In at 2.16 Å (6 O)", "Bader_charge_e": 0.12}], "atoms_within_3.5_Å_of_the_moving_H_xyz": "H 0.00 0.00 0.00; O -1.12 -0.20 -0.48; Ga 1.58 -0.37 0.58; Mg 0.11 1.01 -1.71; In -0.41 -2.05 -1.32; O 0.28 -1.09 2.23; O 1.39 1.32 1.97; Ga -2.81 0.16 0.22; O 0.27 2.75 -0.80; O 1.68 -2.35 0.07; O 0.68 -0.78 -2.77; Ga -0.13 0.73 2.94; In -1.65 -1.99 2.01; O -1.58 1.82 2.29; In 1.57 3.01 0.80", "imaginary_wavenumber_cm⁻¹": 967}, "end": {"hydrogen_is": "a hydroxyl", "hydrogen": [{"nearest_O_Å": 0.977, "next_O_Å": 2.13, "between_those_O_Å": 2.94, "nearest_O's_metals": "Ga at 1.92 Å (4 O), Mg at 2.18 Å (5 O), In at 2.26 Å (6 O)", "Bader_charge_e": 0.58}], "trapped_electrons": {"of_the_highest_filled_level": "Ga with 2 O has 35% (and gains 1.16 e), Mg with 5 O has 7% (and gains 0.01 e)", "closest_of_those_metals": "Ga–Mg at 2.77 Å, against 3.23 in the perfect film"}}, "end_over_the_start_eV": {"r²SCAN": 1.26, "HSE06": 1.13, "DD-PBE0": 1.17, "HISS": 1.27, "HSE06, relaxed": 1.13}, "barrier_eV": {"r²SCAN": 1.51, "HSE06": 1.5, "DD-PBE0": 1.56, "HISS": 1.68, "HSE06, relaxed": 1.49}, "barrier's_range_across_methods": {"eV": 0.18, "percent_of_their_mean": 12}, "zero-point_change_eV": -0.08, "rates": {"100 °C": {"prefactor_THz": 1200.0, "log10_of_the_rate_per_second": {"r²SCAN": -5.3, "HSE06": -5.2, "DD-PBE0": -5.9, "HISS": -7.6, "HSE06, relaxed": -5.1}, "range_in_decades": 2.4, "H's_rate_over_D's": 2.8}, "250 °C": {"prefactor_THz": 550.0, "log10_of_the_rate_per_second": {"r²SCAN": 0.2, "HSE06": 0.3, "DD-PBE0": -0.2, "HISS": -1.4, "HSE06, relaxed": 0.3}, "range_in_decades": 1.7, "H's_rate_over_D's": 2.0}, "400 °C": {"prefactor_THz": 400.0, "log10_of_the_rate_per_second": {"r²SCAN": 3.3, "HSE06": 3.4, "DD-PBE0": 3.0, "HISS": 2.1, "HSE06, relaxed": 3.4}, "range_in_decades": 1.4, "H's_rate_over_D's": 1.7}}}, {"hop": "from H on metal to a hydroxyl", "saddles_on_the_way": 3, "H_moves_Å": [1.75], "film's_change": {"furthest_move": "Ga by 1.21 Å", "move_over_0.5_Å": "4 Ga, 7 O and 3 Mg", "bonds_broken": "1 In–O, 3 Ga–O and 4 Mg–O", "bonds_made": "2 In–O, 3 Ga–O and 2 Mg–O"}, "saddle": {"its_unstable_mode_moves_most": "H", "hydrogen": [{"nearest_O_Å": 1.382, "next_O_Å": 2.46, "between_those_O_Å": 2.87, "nearest_O's_metals": "Ga at 1.81 Å (4 O), Mg at 1.98 Å (4 O), Mg at 2.46 Å (5 O)", "its_metals": "Ga at 1.78 Å (4 O)", "Bader_charge_e": 0.05}], "atoms_within_3.5_Å_of_the_moving_H_xyz": "H 0.00 0.00 0.00; O 1.07 -0.08 -0.87; Ga -0.57 -0.04 1.68; Ga 1.01 1.72 -1.01; O -1.63 -0.34 -1.80; O 1.26 -0.02 2.24; Mg -2.12 1.43 -0.59; Mg 0.21 -0.83 -2.49; O -0.42 -2.05 1.89; O 1.00 2.59 0.60; In -2.84 -1.44 -0.32; O -3.22 0.35 0.68; O -0.23 2.46 -2.21; Mg 1.57 -2.05 2.16; Mg 2.67 -1.95 -1.07", "imaginary_wavenumber_cm⁻¹": 1237}, "end": {"hydrogen_is": "a hydroxyl", "hydrogen": [{"nearest_O_Å": 0.985, "next_O_Å": 2.5, "between_those_O_Å": 3.16, "nearest_O's_metals": "Ga at 1.86 Å (4 O), Mg at 2.04 Å (4 O), Mg at 2.48 Å (5 O)", "Bader_charge_e": 0.54}], "trapped_electrons": {"of_the_highest_filled_level": "Ga with 4 O has 30% (and gains 1.03 e), Mg with 4 O has 6% (and gains 0.01 e)", "closest_of_those_metals": "Ga–Mg at 3.01 Å, against 3.23 in the perfect film"}}, "end_over_the_start_eV": {"r²SCAN": 1.18, "HSE06": 1.05, "DD-PBE0": 1.12, "HISS": 1.33, "HSE06, relaxed": 1.05}, "barrier_eV": {"r²SCAN": 1.68, "HSE06": 1.66, "DD-PBE0": 1.74, "HISS": 1.95, "HSE06, relaxed": 1.66}, "barrier's_range_across_methods": {"eV": 0.3, "percent_of_their_mean": 17}, "zero-point_change_eV": -0.09, "rates": {"100 °C": {"prefactor_THz": 270.0, "log10_of_the_rate_per_second": {"r²SCAN": -8.3, "HSE06": -7.9, "DD-PBE0": -9.0, "HISS": -11.9, "HSE06, relaxed": -8.0}, "range_in_decades": 4.0, "H's_rate_over_D's": 4.5}, "250 °C": {"prefactor_THz": 77.0, "log10_of_the_rate_per_second": {"r²SCAN": -2.3, "HSE06": -2.1, "DD-PBE0": -2.9, "HISS": -4.9, "HSE06, relaxed": -2.2}, "range_in_decades": 2.9, "H's_rate_over_D's": 2.5}, "400 °C": {"prefactor_THz": 46.0, "log10_of_the_rate_per_second": {"r²SCAN": 1.1, "HSE06": 1.3, "DD-PBE0": 0.6, "HISS": -0.9, "HSE06, relaxed": 1.2}, "range_in_decades": 2.2, "H's_rate_over_D's": 2.0}}}, {"hop": "H moves among the metals", "saddles_on_the_way": 6, "at_the_highest": "a rearrangement on the way", "H_moves_Å": [3.1], "film's_change": {"furthest_move": "Ga by 1.41 Å", "move_over_0.5_Å": "4 Ga, 4 Mg and 10 O", "bonds_broken": "4 Ga–O and 4 Mg–O", "bonds_made": "1 In–O, 4 Ga–O and 5 Mg–O"}, "saddle": {"its_unstable_mode_moves_most": "Ga", "hydrogen": [{"nearest_O_Å": 2.339, "its_metals": "In at 1.79 Å (5 O), Mg at 2.02 Å (4 O)", "Bader_charge_e": -0.49}], "moving_O's_metals": "Ga at 1.88 Å (4 O), In at 2.15 Å (6 O), Mg at 2.30 Å (6 O)", "atoms_within_3.5_Å_of_the_moving_O_xyz": "O 0.00 0.00 0.00; Ga -1.34 0.75 -1.09; In 1.18 -1.80 -0.01; Mg -0.78 1.31 1.72; Ga 1.62 1.90 0.13; Ga -2.08 -1.40 0.56; O -1.67 2.12 0.03; O 2.61 0.43 0.56; O -2.73 -0.44 -0.85; O -0.89 -2.74 0.37; O -1.95 -0.57 2.20; O 1.33 2.05 -1.76; Mg 0.99 0.29 -2.90; O -0.91 0.87 -2.84; O 0.57 2.78 1.34; O 1.32 -1.68 -2.37; O 0.60 0.68 3.08; O 1.46 -1.85 2.19; Mg 2.45 -0.10 2.42", "imaginary_wavenumber_cm⁻¹": 128}, "end": {"hydrogen_is": "H on metal", "hydrogen": [{"nearest_O_Å": 2.321, "its_metals": "In at 1.81 Å (5 O), Ga at 1.96 Å (4 O), Mg at 2.35 Å (4 O)", "Bader_charge_e": -0.45}]}, "end_over_the_start_eV": {"r²SCAN": 2.65, "HSE06": 2.64, "DD-PBE0": 2.7, "HISS": 2.88, "HSE06, relaxed": 2.64}, "barrier_eV": {"r²SCAN": 3.05, "HSE06": 3.05, "DD-PBE0": 3.12, "HISS": 3.3, "HSE06, relaxed": 3.05}, "barrier's_range_across_methods": {"eV": 0.25, "percent_of_their_mean": 8}, "zero-point_change_eV": -0.09, "rates": {"100 °C": {"prefactor_THz": 1200.0, "log10_of_the_rate_per_second": {"r²SCAN": -26.2, "HSE06": -26.1, "DD-PBE0": -27.0, "HISS": -29.5, "HSE06, relaxed": -26.1}, "range_in_decades": 3.3, "H's_rate_over_D's": 1.2}, "250 °C": {"prefactor_THz": 860.0, "log10_of_the_rate_per_second": {"r²SCAN": -14.5, "HSE06": -14.5, "DD-PBE0": -15.1, "HISS": -16.8, "HSE06, relaxed": -14.5}, "range_in_decades": 2.4, "H's_rate_over_D's": 1.1}, "400 °C": {"prefactor_THz": 730.0, "log10_of_the_rate_per_second": {"r²SCAN": -8.0, "HSE06": -8.0, "DD-PBE0": -8.5, "HISS": -9.8, "HSE06, relaxed": -8.0}, "range_in_decades": 1.9, "H's_rate_over_D's": 1.1}}}]}], "note_on_the_runs": "A run of rough relaxations has up to four, with the time of all and the steps of the longest.", "run_times": ["rough r²SCAN relaxations of a search, in our DFT code, 26 runs (154 atoms): 329 to 1,991 s each on 4 vCPUs (AMD EPYC, Intel Xeon).", "rough r²SCAN bands, with their saddles and descents, in our DFT code, 50 runs (154 atoms): 133 to 6,145 s each on 4 vCPUs (AMD EPYC, Intel Xeon).", "r²SCAN saddle search and single point, in our DFT code, 3 runs (154 atoms): 202 to 292 s each on 8 vCPUs (AMD EPYC, Intel Xeon).", "single points in HSE06, DD-PBE0, HISS, with the search for lower states, in our DFT code, 6 runs (154 atoms): 39 to 51 s each on one H100.", "HSE06 saddle search and single point, in our DFT code, 3 runs (154 atoms): 35 to 48 s each on one H100.", "r²SCAN relaxation and single point, in our DFT code, 3 runs (154 atoms): 168 to 226 s each on 8 vCPUs (AMD EPYC, Intel Xeon).", "HSE06 relaxation and single point, in our DFT code, 3 runs (154 atoms): 24 to 32 s each on one H100.", "the whole cell's rough r²SCAN force constants, by finite differences, in our DFT code, 5 runs (154 atoms): 157 to 189 s each on one H100.", "single points in r²SCAN, HSE06, DD-PBE0, HISS, with the search for lower states, in our DFT code, 2 runs (154 atoms): 43 s each on one H100."]}